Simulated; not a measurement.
{"material": "Pm-3m RuAl(110) on P-3m1 SrMg₂Sb₂(0001)", "family": "metals on semiconductors and insulators", "design": {"substrate": "SrMg2Sb2", "film": "RuAl", "fit": 1}, "method": "One abrupt interface between two stoichiometric slabs in vacuum, at 0 K, with the film strained to the substrate. Indices are on the axes of each space group's standard setting. Each crystal was relaxed beforehand in r²SCAN+rVV10 in VASP. The learned potential PET-MAD ranked its faces and endings, and with D3 chose the arrangement, and but for magnetic metals and some other magnets set the film's thinning and inner displacements and each slab's far face, which DFT holds as they are. r²SCAN+rVV10 in our DFT code (PAW, 480 eV, dipole correction) relaxed up to 6 Å on each side of the interface, and the same atoms of each slab alone, for up to three pairs of endings. The values are those of the pair with the highest work of separation less the cost of its two cuts, which is the potential's less what the bare slabs gain in DFT. Band edges are those of the unstrained bulk crystals in HSE06, plus any spin–orbit shift from r²SCAN in VASP, lined up by the atoms' potentials in each slab's middle, and followed to the interface along any field there.", "check_against_measurements": {"summary": "The barriers were compared with published measurements on 249 pairs, whatever face was measured and with a pair's two barriers related by its measured gap, and were 0.45 eV off for electrons and 0.53 for holes (root mean square), with the largest misses on wide gaps. Their differences between two substrates under one metal beat predicting none, though for electrons only narrowly without the gaps of over 5 eV, but those between two metals on one substrate didn't: they were 0.44 eV off against 0.38, though 70% of those measured at 0.2 eV or more had the right sign. The works were compared with those of 62 pairs, mostly from liquid drops on ceramics or glass and then raised by 28% (the median by which the solid metals' calculated surface energies exceed their liquids' measured surface tensions), and were 0.76 J/m² too high on average, most of all on nitrides, SiC and diamond, and their differences were worse than predicting none (1.04 against 0.54 J/m²). The dipole is unchecked. Where two metals' barriers were calculated to differ by 0.65 eV or more, the measured difference was typically a third of that, so a ranking of metals is the calculation's, and may not hold in real contacts. The 25 electron barriers that were calculated at 0.6 eV or less, with 1.5 eV or more for holes, were 0.5 eV too low on average. About a fifth of the library was added after this comparison: most of its magnets, ordered alloys and semimetals, every crystal of over 24 atoms, and those with Pr, Nd or a noble gas. Eleven electron barriers with those metals, seven of them Cr's, were then 0.77 eV off, or 0.43 without Cr on BN, which was 2.2 eV too low. Three more were stopped unfinished.", "properties": {"electron barrier": {"bar": "missed, with an error in a change of substrate of 0.63 eV, against a bar of 0.40 and 1.31 for predicting no change", "least_change_taken_as_resolved": "0.65 eV"}, "hole barrier": {"bar": "missed, with an error in a change of substrate of 0.80 eV, against a bar of 0.40 and 1.71 for predicting no change", "least_change_taken_as_resolved": "0.8 eV"}}, "failed": {"a barrier's change between two metals on one substrate": "an error of 0.44 eV, against a bar of 0.40 and 0.38 for predicting no change", "work of separation": "an error in a change of 1.04 J/m², against a bar of 0.45 and 0.54 for predicting no change"}}, "known_limit": "Against measurements of liquid metals on crystals with a gap, this method's works of separation did worse than predicting no change. They are those of ideal, clean faces, and can be many times the measured ones, above all on diamond, SiC and nitrides.", "warnings": ["Nothing tests how far the two crystals would react in time, or whether this interface could be grown. Other faces, endings or oxygen contents can give very different values."], "substrate": {"formula": "SrMg2Sb2", "space_group": "P-3m1", "lattice_lengths_A": [4.714, 4.714, 7.824], "face": "(0001)", "cells_in_the_ending": 1, "outer_planes_before_relaxing": "Mg, Sb at 0.9 Å, Sr at 2.9 Å", "on_the_relaxed_bare_face": "each element's outermost atom lies at a depth of 0.0 Å for Mg, 0.6 Å for Sb and 2.7 Å for Sr", "hse06_gap_eV": 1.29, "r2scan_rvv10_gap_without_spin_orbit_coupling_eV": 1.3, "spin_orbit_coupling_included": true, "bare_ionisation_energy_eV": 4.07, "bare_electron_affinity_eV": 2.78}, "film": {"formula": "RuAl", "space_group": "Pm-3m", "lattice_lengths_A": [2.979, 2.979, 2.979], "face": "(110)", "cells_in_the_ending": 1, "outer_planes_before_relaxing": "RuAl, RuAl at 2.1 Å", "on_the_relaxed_bare_face": "each element's outermost atom lies at a depth of 0.0 Å for Ru and 0.0 Å for Al", "note": "The lattice lengths are the unstrained crystal's, and the bare levels the strained film's.", "bare_work_function_eV": 4.89}, "fit": "8 cells of RuAl(110) on 5 of SrMg₂Sb₂(0001), with [1-10] along [1-100], in 96.2 Å² and 171 atoms; the film is strained by −1.1% and −3.1% in the plane and +1.6% along its normal", "values": {"electron_barrier_eV": 0.54, "hole_barrier_eV": 0.75, "work_of_separation_J_per_m2": 1.94, "shortest_distance_across_A": 2.62, "interface_dipole_eV": 1.57}, "standard_errors": {}, "definitions": {"electron_barrier_eV": "The substrate's conduction edge less the Fermi level.", "hole_barrier_eV": "The Fermi level less the substrate's valence edge.", "work_of_separation_J_per_m2": "The energy to part the interface into two relaxed slabs, with the film still strained.", "shortest_distance_across_A": "The shortest distance between an atom of the substrate and one of the film.", "interface_dipole_eV": "How far joining raises the film's levels against the substrate's, from where a common vacuum level puts them."}, "search": ["the learned potential PET-MAD, with D3's dispersion, relaxed 32 placings, and has a work of separation of 2.00 J/m² for this one", "SrMg₂Sb₂ ends, before relaxing and in one cell of its face, in Mg, Sb at 0.9 Å, Sr at 2.9 Å", "RuAl ends, before relaxing and in one cell of its face, in RuAl, RuAl at 2.1 Å"], "other_endings": [], "bonding": "shortest distance across 2.62 Å (Ru–Mg, the film's atom first); contacts within 1.17 times their covalent radii and 0.7 Å of both atoms' shortest: Ru–Mg 10.4 per nm² at 2.62–3.24 Å, Al–Mg 5.2 per nm² at 2.70–2.77 Å, Ru–Sb 8.3 per nm² at 2.78–3.18 Å", "structure": {"cell_A": [[0.0, 8.164, 0.0], [-11.784, -4.082, 0.0], [0.0, 0.0, 48.0]], "symbols": "Mg Sb Sr Sb Mg Mg Sb Sr Sb Mg Mg Sb Sr Sb Mg Mg Sb Sr Sb Mg Mg Sb Sr Sb Mg Mg Sb Sr Sb Mg Mg Sb Sr Sb Mg Mg Sb Sr Sb Mg Mg Sb Sr Sb Mg Mg Sb Sr Sb Mg Mg Sb Sr Sb Mg Mg Sb Sr Sb Mg Mg Sb Sr Sb Mg Mg Sb Sr Sb Mg Mg Sb Sr Sb Mg Ru Al Ru Al Ru Al Ru Al Ru Al Ru Al Ru Al Ru Al Ru Al Ru Al Ru Al Ru Al Ru Al Ru Al Ru Al Ru Al Ru Al Ru Al Ru Al Ru Al Ru Al Ru Al Ru Al Ru Al Ru Al Ru Al Ru Al Ru Al Ru Al Ru Al Ru Al Ru Al Ru Al Ru Al Ru Al Ru Al Ru Al Ru Al Ru Al Ru Al Ru Al Ru Al Ru Al Ru Al Ru Al Ru Al Ru Al Ru Al", "substrate_atoms": 75, "positions_from_the_learned_potential_A": [[-7.07, 1.36, 7.12], [-9.43, 2.72, 7.67], [-9.42, 0.0, 9.78], [-7.07, 1.36, 11.77], [-9.43, 2.72, 12.67], [-7.07, 1.36, 14.67], [-9.43, 2.72, 15.57], [-9.43, 0.0, 17.58], [-7.07, 1.36, 19.59], [-9.43, 2.72, 20.49], [-7.07, 1.36, 22.49], [-9.43, 2.72, 23.39], [-9.48, 0.05, 25.3], [-7.05, 1.35, 27.1], [-9.11, 2.86, 27.96], [-2.36, 1.36, 7.12], [-4.72, 2.72, 7.67], [-4.71, 0.0, 9.78], [-2.36, 1.36, 11.77], [-4.71, 2.72, 12.67], [-2.36, 1.36, 14.67], [-4.71, 2.72, 15.57], [-4.71, 0.0, 17.58], [-2.36, 1.36, 19.59], [-4.71, 2.72, 20.49], [-2.36, 1.36, 22.49], [-4.71, 2.72, 23.39], [-4.66, -0.06, 25.4], [-2.36, 1.32, 27.78], [-4.86, 2.63, 27.97], [-4.72, 5.45, 7.12], [-7.07, -1.36, 7.67], [-7.07, 4.08, 9.78], [-4.71, 5.44, 11.77], [-7.07, -1.36, 12.67], [-4.71, 5.44, 14.67], [-7.07, -1.36, 15.57], [-7.07, 4.08, 17.58], [-4.71, 5.44, 19.59], [-7.07, -1.36, 20.49], [-4.71, 5.44, 22.49], [-7.07, -1.36, 23.39], [-7.02, 4.12, 25.3], [-4.96, 5.47, 27.73], [-7.39, -1.23, 27.96], [-9.43, -2.72, 7.12], [-0.0, 2.72, 7.67], [-11.78, -4.08, 9.78], [-9.43, -2.72, 11.77], [-0.0, 2.72, 12.67], [-9.43, -2.72, 14.67], [-0.0, 2.72, 15.57], [0.0, 0.0, 17.58], [-9.43, -2.72, 19.59], [-0.0, 2.72, 20.49], [-9.43, -2.72, 22.49], [-0.0, 2.72, 23.39], [-0.06, 8.1, 25.4], [-9.45, -2.74, 27.08], [-11.63, -1.47, 27.97], [-0.0, 5.45, 7.12], [-2.36, 6.81, 7.67], [-2.35, 4.08, 9.78], [-0.0, 5.44, 11.77], [-2.36, 6.8, 12.67], [-0.0, 5.44, 14.67], [-2.36, 6.8, 15.57], [-2.36, 4.08, 17.58], [-0.0, 5.44, 19.59], [-2.36, 6.8, 20.49], [-0.0, 5.44, 22.49], [-2.36, 6.8, 23.39], [-2.36, 4.02, 25.46], [-11.53, 1.38, 27.73], [-2.35, 6.58, 28.05], [-9.72, -0.31, 40.88], [-11.19, -2.35, 40.84], [-9.72, -2.35, 38.74], [-11.2, -0.31, 38.77], [-9.72, -0.31, 36.64], [-11.2, -2.35, 36.62], [-9.72, -2.35, 34.49], [-11.2, -0.31, 34.52], [-9.72, -0.32, 32.4], [-11.18, -2.35, 32.32], [-9.67, -2.35, 29.95], [-11.2, -0.35, 30.41], [-9.72, 3.77, 40.88], [-11.19, 1.73, 40.84], [-9.72, 1.73, 38.74], [-11.2, 3.77, 38.77], [-9.72, 3.78, 36.64], [-11.2, 1.73, 36.62], [-9.72, 1.73, 34.49], [-11.18, 3.77, 34.52], [-9.72, 3.78, 32.38], [-11.2, 1.73, 32.37], [-9.83, 1.75, 30.19], [-11.21, 3.84, 30.3], [-0.88, 3.77, 40.88], [-2.36, 1.73, 40.84], [-0.88, 1.73, 38.74], [-2.36, 3.77, 38.77], [-0.88, 3.78, 36.64], [-2.36, 1.73, 36.62], [-0.88, 1.73, 34.5], [-2.36, 3.77, 34.53], [-0.89, 3.76, 32.41], [-2.36, 1.73, 32.38], [-0.95, 1.74, 30.18], [-2.36, 3.82, 30.31], [-0.88, 7.86, 40.88], [-2.36, 5.82, 40.84], [-0.88, 5.81, 38.74], [-2.36, -0.31, 38.77], [-0.88, -0.31, 36.64], [-2.36, 5.82, 36.62], [-0.88, 5.82, 34.51], [-2.36, -0.3, 34.52], [-0.87, 7.86, 32.42], [-2.36, 5.81, 32.39], [-0.87, 5.83, 30.19], [-2.36, -0.33, 30.45], [-3.83, 3.77, 40.88], [-5.3, 1.73, 40.84], [-3.83, 1.73, 38.74], [-5.3, 3.77, 38.77], [-3.83, 3.78, 36.64], [-5.3, 1.73, 36.62], [-3.84, 1.73, 34.5], [-5.3, 3.78, 34.52], [-3.82, 3.76, 32.41], [-5.32, 1.73, 32.32], [-3.76, 1.74, 30.18], [-5.3, 3.73, 30.41], [-3.83, -0.31, 40.88], [-5.3, 5.82, 40.84], [-3.83, 5.81, 38.74], [-5.3, -0.31, 38.77], [-3.83, -0.31, 36.64], [-5.3, 5.82, 36.62], [-3.83, 5.82, 34.51], [-5.32, -0.31, 34.52], [-3.84, -0.31, 32.42], [-5.29, 5.81, 32.38], [-3.85, 5.82, 30.19], [-5.28, -0.24, 30.3], [-6.77, 3.77, 40.88], [-8.25, 1.73, 40.84], [-6.78, 1.73, 38.74], [-8.25, 3.77, 38.77], [-6.78, 3.78, 36.64], [-8.25, 1.73, 36.62], [-6.78, 1.74, 34.49], [-8.26, 3.77, 34.51], [-6.78, 3.76, 32.41], [-8.24, 1.73, 32.31], [-6.83, 1.74, 29.95], [-8.21, 3.8, 30.38], [-6.77, -0.31, 40.88], [-8.25, -2.35, 40.84], [-6.78, 5.81, 38.74], [-8.25, -0.31, 38.77], [-6.78, -0.31, 36.64], [-8.25, -2.35, 36.62], [-6.78, 5.81, 34.49], [-8.24, -0.31, 34.51], [-6.77, -0.31, 32.37], [-8.25, -2.35, 32.31], [-6.66, 5.84, 30.19], [-8.28, -0.28, 30.38]], "relaxed_positions_A": [[-7.07, 1.36, 7.12], [-9.43, 2.72, 7.67], [-9.42, 0.0, 9.78], [-7.07, 1.36, 11.77], [-9.43, 2.72, 12.67], [-7.07, 1.36, 14.67], [-9.43, 2.72, 15.57], [-9.43, 0.0, 17.58], [-7.07, 1.36, 19.59], [-9.43, 2.72, 20.49], [-7.07, 1.36, 22.49], [-9.43, 2.72, 23.39], [-9.48, 0.04, 25.32], [-7.05, 1.37, 27.13], [-9.17, 2.85, 28.01], [-2.36, 1.36, 7.12], [-4.72, 2.72, 7.67], [-4.71, 0.0, 9.78], [-2.36, 1.36, 11.77], [-4.71, 2.72, 12.67], [-2.36, 1.36, 14.67], [-4.71, 2.72, 15.57], [-4.71, 0.0, 17.58], [-2.36, 1.36, 19.59], [-4.71, 2.72, 20.49], [-2.36, 1.36, 22.49], [-4.71, 2.72, 23.39], [-4.65, -0.04, 25.4], [-2.35, 1.33, 27.74], [-4.84, 2.64, 28.02], [-4.72, 5.45, 7.12], [-7.07, -1.36, 7.67], [-7.07, 4.08, 9.78], [-4.71, 5.44, 11.77], [-7.07, -1.36, 12.67], [-4.71, 5.44, 14.67], [-7.07, -1.36, 15.57], [-7.07, 4.08, 17.58], [-4.71, 5.44, 19.59], [-7.07, -1.36, 20.49], [-4.71, 5.44, 22.49], [-7.07, -1.36, 23.39], [-7.02, 4.12, 25.32], [-4.93, 5.48, 27.67], [-7.34, -1.23, 28.01], [-9.43, -2.72, 7.12], [-0.0, 2.72, 7.67], [-11.78, -4.08, 9.78], [-9.43, -2.72, 11.77], [0.0, 2.72, 12.67], [-9.43, -2.72, 14.67], [0.0, 2.72, 15.57], [0.0, 0.0, 17.58], [-9.43, -2.72, 19.59], [0.0, 2.72, 20.49], [-9.43, -2.72, 22.49], [0.0, 2.72, 23.39], [-0.06, 8.12, 25.4], [-9.45, -2.72, 27.12], [-11.65, -1.43, 28.01], [-0.0, 5.45, 7.12], [-2.36, 6.81, 7.67], [-2.35, 4.08, 9.78], [0.0, 5.44, 11.77], [-2.36, 6.8, 12.67], [0.0, 5.44, 14.67], [-2.36, 6.8, 15.57], [-2.36, 4.08, 17.58], [0.0, 5.44, 19.59], [-2.36, 6.8, 20.49], [0.0, 5.44, 22.49], [-2.36, 6.8, 23.39], [-2.36, 4.05, 25.44], [-11.57, 1.4, 27.65], [-2.36, 6.59, 28.09], [-9.72, -0.32, 40.95], [-11.19, -2.36, 40.91], [-9.72, -2.36, 38.81], [-11.19, -0.32, 38.84], [-9.72, -0.32, 36.7], [-11.19, -2.36, 36.69], [-9.72, -2.36, 34.53], [-11.2, -0.31, 34.59], [-9.71, -0.32, 32.47], [-11.17, -2.36, 32.35], [-9.66, -2.37, 29.95], [-11.18, -0.39, 30.48], [-9.72, 3.76, 40.95], [-11.19, 1.72, 40.91], [-9.72, 1.72, 38.81], [-11.19, 3.76, 38.84], [-9.72, 3.76, 36.7], [-11.19, 1.72, 36.69], [-9.7, 1.71, 34.55], [-11.17, 3.76, 34.58], [-9.72, 3.76, 32.43], [-11.21, 1.72, 32.45], [-9.84, 1.76, 30.3], [-11.22, 3.86, 30.36], [-0.88, 3.76, 40.95], [-2.35, 1.72, 40.91], [-0.88, 1.72, 38.81], [-2.35, 3.76, 38.84], [-0.88, 3.76, 36.7], [-2.36, 1.72, 36.69], [-0.87, 1.72, 34.56], [-2.35, 3.75, 34.59], [-0.89, 3.76, 32.47], [-2.36, 1.72, 32.44], [-0.99, 1.74, 30.24], [-2.36, 3.86, 30.38], [-0.88, 7.84, 40.95], [-2.35, 5.8, 40.91], [-0.88, 5.8, 38.81], [-2.35, -0.32, 38.84], [-0.88, -0.32, 36.7], [-2.36, 5.81, 36.69], [-0.89, 5.81, 34.57], [-2.36, -0.31, 34.58], [-0.86, 7.86, 32.49], [-2.35, 5.81, 32.4], [-0.81, 5.81, 30.22], [-2.35, -0.38, 30.52], [-3.83, 3.76, 40.95], [-5.3, 1.72, 40.91], [-3.83, 1.72, 38.81], [-5.3, 3.76, 38.84], [-3.83, 3.76, 36.7], [-5.3, 1.72, 36.69], [-3.85, 1.72, 34.56], [-5.3, 3.77, 34.59], [-3.82, 3.76, 32.48], [-5.32, 1.72, 32.35], [-3.72, 1.73, 30.24], [-5.31, 3.69, 30.48], [-3.83, -0.32, 40.95], [-5.3, 5.8, 40.91], [-3.83, 5.8, 38.81], [-5.3, -0.32, 38.84], [-3.83, -0.32, 36.7], [-5.3, 5.81, 36.69], [-3.82, 5.8, 34.57], [-5.32, -0.33, 34.58], [-3.85, -0.31, 32.48], [-5.28, 5.81, 32.45], [-3.9, 5.82, 30.23], [-5.28, -0.22, 30.37], [-6.77, 3.76, 40.95], [-8.25, 1.72, 40.91], [-6.77, 1.72, 38.81], [-8.25, 3.76, 38.84], [-6.77, 3.76, 36.7], [-8.25, 1.72, 36.69], [-6.77, 1.72, 34.53], [-8.26, 3.76, 34.58], [-6.78, 3.76, 32.47], [-8.23, 1.72, 32.34], [-6.84, 1.71, 29.95], [-8.2, 3.78, 30.43], [-6.77, -0.32, 40.95], [-8.25, -2.36, 40.91], [-6.77, 5.8, 38.81], [-8.25, -0.32, 38.84], [-6.77, -0.32, 36.7], [-8.25, -2.36, 36.69], [-6.79, 5.8, 34.55], [-8.23, -0.32, 34.58], [-6.77, -0.32, 32.43], [-8.26, -2.36, 32.34], [-6.65, 5.83, 30.29], [-8.3, -0.3, 30.43]], "largest_force_eV_per_A": 0.067}, "run_times": ["structure search with the learned potential PET-MAD and D3 (171 atoms): 172 s on 16 vCPUs (AMD EPYC).", "r²SCAN+rVV10 potentials and edges of a bulk crystal in our DFT code (5 atoms): 6 s on 16 vCPUs (AMD EPYC).", "HSE06 band edges of a bulk crystal in our DFT code (5 atoms): 12 s on 16 vCPUs (AMD EPYC).", "r²SCAN+rVV10 relaxation of a slab in our DFT code, 3 runs (75 to 171 atoms): 60 to 467 s each on 16 vCPUs (AMD EPYC, Intel Xeon).", "r²SCAN+rVV10 single point of a slab in our DFT code (171 atoms): 304 s on 60 vCPUs (AMD EPYC).", "r²SCAN+rVV10 single point of a slab in our DFT code, 2 runs (75 to 96 atoms): 111 to 151 s each on 16 vCPUs (AMD EPYC)."]}